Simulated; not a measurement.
{"formula": "Fr2MnTiS4", "space_group": "Fddd", "property": "relaxed structure and formation energy", "method": {"name": "r²SCAN+rVV10", "program": "dft", "known_error": "On compounds with a large volume per atom in our tests, it missed measured formation enthalpies by 0.06 eV per atom and volumes by 1.7% on average."}, "notes": ["DFT took every step of the relaxation. No distortion of lower symmetry was looked for, except any that an order of spins or orbitals brings, so the crystal may be unstable against one.", "The values with spin–orbit coupling rest on a further run, with no atom moved and the spins started along c. All the others leave it out.", "The hull is built from a list of measured and predicted phases of these elements, in the same method. Most of those were relaxed by a learned potential and then loosely by DFT, which in a few left the potential's cell as it was.", "Our list of phases has no other structure of this formula, so none was compared.", "Nearly all the compounds of Fr from which the hull is built are copies of like elements' compounds, so a missing competing phase is likelier than usual.", "Francium has no stable isotope, so this crystal is radioactive.", "Without a U, the gap in r²SCAN+rVV10 of a compound with moments on an open d shell can be several times too narrow.", "r²SCAN+rVV10 can choose the wrong magnetic order, or give one to a crystal that really has none."], "structure": {"origin_choice": 2, "cell": {"a": 5.89, "b": 14.013, "c": 24.794}, "sites": [["Fr", "16g", 0.125, 0.125, 0.3003], ["Mn", "8a", 0.125, 0.125, 0.125], ["Ti", "8b", 0.125, 0.125, 0.625], ["S", "32h", 0.1114, 0.2828, 0.8247]], "relaxed_in": "r²SCAN+rVV10", "before_relaxation": {"source": "a guess, made by putting other elements into another crystal's structure, with its cell estimated from like compounds, by learned potentials and a fit to DFT's volumes", "space_group": "Fddd", "origin_choice": 2, "cell": {"a": 5.933, "b": 14.448, "c": 25.368}, "sites": [["Fr", "16g", 0.125, 0.125, 0.3006], ["Mn", "8a", 0.125, 0.125, 0.125], ["Ti", "8b", 0.125, 0.125, 0.625], ["S", "32h", 0.1114, 0.2836, 0.8253]]}}, "values": {"formation_energy_eV_per_atom": -1.485, "energy_above_hull_meV_per_atom": 1, "band_gap_eV": 1.27, "gap_is_direct": false, "least_direct_gap_eV": 1.69, "density_g_per_cm3": 4.4, "volume_Å3_per_atom": 31.97, "magnetic_order": "antiferromagnetic", "kind_of_order_is_decided_in_this_method": true, "net_moment_μB_per_formula_unit": 0.0, "formation_energy_with_spin_orbit_eV_per_atom": -1.486, "band_gap_with_spin_orbit_eV": 1.27, "dimensions_of_bonding": 3, "is_polar": false, "nearest_neighbours_Å": {"Ti–S": 2.27, "Mn–S": 2.37, "Fr–S": 3.67}, "neighbours": {"Fr": "8 S at 3.67 to 3.81 Å", "Mn": "4 S at 2.37 Å and 2 Ti at 2.94 Å [MnS₄ tetrahedron, angles 98 to 117°]", "Ti": "4 S at 2.27 Å and 2 Mn at 2.94 Å [TiS₄ tetrahedron, angles 104 to 113°]", "S": "1 Ti at 2.27 Å, 1 Mn at 2.37 Å (Ti–S–Mn 79°) and 4 Fr at 3.67 to 3.81 Å"}, "lowest_mixture_of_other_formulas": [{"formula": "Fr2TiS3", "space_group": "Cmcm", "share_of_atoms": 0.454, "formation_energy_eV_per_atom": -1.61, "structure_is_by_analogy": true}, {"formula": "Fr2Mn3S4", "space_group": "Ibam", "share_of_atoms": 0.375, "formation_energy_eV_per_atom": -1.307, "structure_is_by_analogy": true}, {"formula": "FrTi4S8", "space_group": "R-3m", "share_of_atoms": 0.151, "formation_energy_eV_per_atom": -1.598, "structure_is_by_analogy": true}, {"formula": "Fr4Ti3S14", "space_group": "C2/c", "share_of_atoms": 0.02, "formation_energy_eV_per_atom": -1.19, "structure_is_by_analogy": true}], "energy_above_that_mixture_meV_per_atom": 1}, "notes_on_the_results": {"notes": ["Through its 4 S, Mn shares edges with 2 Ti. Through its 4 S, Ti shares edges with 2 Mn. That count leaves out Fr.", "The formation energy is relative to bcc Fr (a calculated form, as the solid has never been made), antiferromagnetic δ-Mn (lower in r²SCAN+rVV10 than its usual form), ω-Ti (lower in r²SCAN+rVV10 than its usual form) and orthorhombic S₈.", "The relaxed crystal is itself among the listed phases, one built by analogy with a form of Cs₂MnTiS₄.", "The band gap is indirect, from a point near k = (0.49, 0, 0.02) to Γ. The least direct gap lies at a point near k = (0.27, 0, 0). Here k is in the reciprocal axes of the conventional cell."]}, "run_times": {"relaxation_and_ground_state": ["r²SCAN+rVV10 single point, 5 runs (16 atoms, spin-polarised): from 61 s (15 k-points, light settings) to 2.3 min (20 k-points) on 4 vCPUs (Intel Xeon), summing to 7.7 min.", "r²SCAN+rVV10 single point, 5 runs (spin-polarised): from 36 s (32 atoms, 12 k-points, light settings) to 2.4 min (16 atoms, 80 k-points) on 16 vCPUs (Intel Xeon), summing to 5.8 min.", "r²SCAN+rVV10 relaxation (16 atoms, 20 k-points, spin-polarised, 7 steps): 3.7 min on 16 vCPUs (Intel Xeon).", "r²SCAN+rVV10 single point with band energies, 5 runs (16 atoms, spin-polarised): from 82 s (15 k-points, bands at 12 k-points) to 3.0 min (80 k-points, bands at 46 k-points) on 16 vCPUs (Intel Xeon), summing to 9.7 min.", "r²SCAN+rVV10+SOC single point with band energies (16 atoms, 15 k-points, bands at 12 k-points): 3.8 min on 16 vCPUs (Intel Xeon).", "Together these used 6.6 vCPU-hours."]}}